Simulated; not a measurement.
{"material": "R-3m Cs₂O(10-14) on Pnma BiCuS₂(001)", "family": "junctions of semiconductors and insulators", "design": {"substrate": "BiCuS2", "film": "Cs2O", "fit": 1}, "method": "One abrupt interface between two stoichiometric slabs in vacuum, at 0 K, with the film strained to the substrate. Indices are on the axes of each space group's standard setting. Each crystal was relaxed beforehand in r²SCAN+rVV10 in VASP. The learned potential PET-MAD ranked its faces and endings, and with D3 chose the arrangement, and but for magnetic metals and some other magnets set the film's thinning and inner displacements and each slab's far face, which DFT holds as they are. r²SCAN+rVV10 in our DFT code (PAW, 480 eV, dipole correction) relaxed up to 6 Å on each side of the interface, and the same atoms of each slab alone, for up to three pairs of endings. The values are those of the pair with the highest work of separation less the cost of its two cuts, which is the potential's less what the bare slabs gain in DFT. Band edges are those of the unstrained bulk crystals in HSE06, plus any spin–orbit shift, lined up by the atoms' potentials in each slab's middle, and followed to the interface along any field there. The spin–orbit shifts of BiCuS₂ are HSE06's own, on that build. They're how far the whole zone's edges move, against the mean potential, when the coupling is turned on. The spin–orbit shifts of Cs₂O are from r²SCAN in VASP.", "check_against_measurements": {"summary": "The valence offsets were compared with published measurements on 103 pairs, whatever face was measured, and the conduction offsets on 40, many of them derived from measured gaps. They were 0.91 and 0.93 eV off (root mean square). Half of the valence offsets were within 0.38 eV, but 19 missed by over 1 eV, and the worst by 3.9 eV. Sorted afterwards, those with a face that is said to be made neutral by a partly filled plane, or with a warning of a field, did no better than predicting no change, and those with a gap of over 6 eV were about 1.2 eV off. The work and the dipole are unchecked. About a fifth of the library was added after this comparison: most of its magnets, ordered alloys and semimetals, every crystal of over 24 atoms, and those with Pr, Nd or a noble gas.", "properties": {"valence offset": {"bar": "missed, with a mean error in a change of 0.92 eV, against a bar of 0.35 and 1.76 for predicting no change", "least_change_taken_as_resolved": "0.95 eV"}, "conduction offset": {"bar": "missed, with a mean error in a change of 0.70 eV, against a bar of 0.35 and 1.42 for predicting no change", "least_change_taken_as_resolved": "0.95 eV"}}}, "known_limit": "Our DFT code often warns that a k-mesh, which is shifted off Γ, lacks the crystal's symmetry. For 107 bulk crystals with that warning, the HSE06 gaps were within 0.1 eV of VASP's. Its effect on the slabs is untested.", "warnings": ["Nothing tests how far the two crystals would react in time, or whether this interface could be grown. Other faces, endings or oxygen contents can give very different values."], "caution": "Some of these results are doubtful; see the notes after them.", "substrate": {"formula": "BiCuS2", "space_group": "Pnma", "lattice_lengths_A": [6.179, 3.892, 14.384], "face": "(001)", "cells_in_the_ending": 1, "outer_planes_before_relaxing": "CuS, S at 1.2 Å, Bi at 1.7 Å", "on_the_relaxed_bare_face": "each element's outermost atom lies at a depth of 0.0 Å for S, 0.7 Å for Cu and 1.7 Å for Bi", "hse06_gap_eV": 1.08, "r2scan_rvv10_gap_without_spin_orbit_coupling_eV": 0.73, "spin_orbit_coupling_included": true, "bare_ionisation_energy_eV": 6.01, "bare_electron_affinity_eV": 4.93}, "film": {"formula": "Cs2O", "space_group": "R-3m", "lattice_lengths_A": [4.155, 4.155, 19.272], "face": "(10-14)", "cells_in_the_ending": 1, "outer_planes_before_relaxing": "Cs₂O, Cs₂O at 2.9 Å", "on_the_relaxed_bare_face": "each element's outermost atom lies at a depth of 0.0 Å for Cs and 0.6 Å for O", "note": "The lattice lengths are the unstrained crystal's, and the bare levels the strained film's.", "hse06_gap_eV": 2.27, "r2scan_rvv10_gap_without_spin_orbit_coupling_eV": 1.58, "spin_orbit_coupling_included": true, "bare_ionisation_energy_eV": 2.63, "bare_electron_affinity_eV": 0.37}, "fit": "3 cells of Cs₂O(10-14) on 4 of BiCuS₂(001), with [20-2-1] along [010], in 96.2 Å² and 191 atoms; the film is strained by −0.9% and −2.9% in the plane and +1.9% along its normal", "values": {"valence_offset_eV": 0.57, "conduction_offset_eV": 1.76, "work_of_separation_J_per_m2": 0.8, "shortest_distance_across_A": 1.81, "interface_dipole_eV": -2.8, "alignment": "staggered (type II), with the lower conduction edge in BiCuS₂ and the higher valence edge in Cs₂O"}, "standard_errors": {}, "definitions": {"valence_offset_eV": "The film's valence edge less the substrate's.", "conduction_offset_eV": "The film's conduction edge less the substrate's.", "work_of_separation_J_per_m2": "The energy to part the interface into two relaxed slabs, with the film still strained.", "shortest_distance_across_A": "The shortest distance between an atom of the substrate and one of the film.", "interface_dipole_eV": "How far joining raises the film's levels against the substrate's, from where a common vacuum level puts them."}, "search": ["the learned potential PET-MAD, with D3's dispersion, relaxed 32 placings, and has a work of separation of 0.84 J/m² for this one", "BiCuS₂ ends, before relaxing and in one cell of its face, in CuS, S at 1.2 Å, Bi at 1.7 Å", "Cs₂O ends, before relaxing and in one cell of its face, in Cs₂O, Cs₂O at 2.9 Å"], "other_endings": [], "bonding": "shortest distance across 1.81 Å (O–Cu, the film's atom first); contacts within 1.17 times their covalent radii and 0.7 Å of both atoms' shortest: O–Cu 2.1 per nm² at 1.81–1.85 Å, Cs–S 15.6 per nm² at 3.30–3.90 Å, Cs–Cu 2.1 per nm² at 3.85–3.94 Å", "structure": {"cell_A": [[7.784, 0.0, 0.0], [0.0, 12.357, 0.0], [0.0, 0.0, 60.48]], "symbols": "S Cu S Bi Bi S Cu S S Cu S Bi Bi S Cu S S Cu S Bi Bi S Cu S S Cu S Bi Bi S Cu S S Cu S Bi Bi S Cu S S Cu S Bi Bi S Cu S S Cu S Bi Bi S Cu S S Cu S Bi Bi S Cu S S Cu S Bi Bi S Cu S S Cu S Bi Bi S Cu S S Cu S Bi Bi S Cu S S Cu S Bi Bi S Cu S S Cu S Bi Bi S Cu S S Cu S Bi Bi S Cu S S Cu S Bi Bi S Cu S S Cu S Bi Bi S Cu S Cs O Cs Cs O Cs Cs O Cs Cs O Cs Cs O Cs Cs O Cs Cs O Cs Cs O Cs Cs O Cs Cs O Cs Cs O Cs Cs O Cs Cs O Cs Cs O Cs Cs O Cs Cs O Cs Cs O Cs Cs O Cs Cs O Cs Cs O Cs Cs O Cs", "substrate_atoms": 128, "positions_from_the_learned_potential_A": [[2.92, 5.33, 6.58], [2.92, 1.26, 7.27], [0.98, 2.24, 7.75], [0.97, 4.76, 8.28], [2.92, 1.47, 10.25], [2.92, 3.98, 10.73], [0.97, 4.66, 11.79], [0.97, 0.75, 11.91], [0.97, 3.84, 13.92], [0.97, 1.57, 14.04], [2.92, 0.85, 15.09], [2.92, 4.52, 15.62], [0.97, 1.66, 17.4], [0.97, 5.32, 17.93], [2.92, 4.61, 18.98], [2.92, 2.34, 19.1], [2.92, 5.42, 21.12], [2.92, 1.52, 21.23], [0.97, 2.24, 22.28], [0.97, 4.75, 22.81], [2.92, 1.43, 24.59], [2.92, 3.94, 25.13], [0.97, 4.66, 26.18], [0.97, 0.75, 26.29], [0.97, 3.84, 28.31], [0.97, 1.57, 28.42], [2.92, 0.87, 29.46], [2.92, 4.45, 29.9], [0.95, 1.69, 31.78], [0.94, 5.38, 32.32], [2.98, 4.53, 32.75], [2.92, 2.42, 33.54], [2.92, 11.51, 6.58], [2.92, 7.44, 7.27], [0.98, 8.42, 7.75], [0.97, 10.94, 8.28], [2.92, 7.65, 10.25], [2.92, 10.16, 10.73], [0.97, 10.84, 11.79], [0.97, 6.93, 11.91], [0.97, 10.02, 13.92], [0.97, 7.75, 14.04], [2.92, 7.03, 15.09], [2.92, 10.7, 15.62], [0.97, 7.84, 17.4], [0.97, 11.5, 17.93], [2.92, 10.79, 18.98], [2.92, 8.51, 19.1], [2.92, 11.6, 21.12], [2.92, 7.7, 21.23], [0.97, 8.41, 22.28], [0.97, 10.93, 22.81], [2.92, 7.61, 24.59], [2.92, 10.12, 25.13], [0.97, 10.84, 26.18], [0.97, 6.93, 26.29], [0.97, 10.02, 28.31], [0.97, 7.75, 28.42], [2.92, 6.98, 29.38], [2.91, 10.72, 29.91], [0.94, 7.84, 31.57], [0.88, 11.57, 32.45], [2.91, 10.69, 32.75], [2.84, 8.52, 33.35], [6.81, 5.33, 6.58], [6.81, 1.26, 7.27], [4.87, 2.24, 7.75], [4.86, 4.76, 8.28], [6.81, 1.47, 10.25], [6.81, 3.98, 10.73], [4.86, 4.66, 11.79], [4.86, 0.75, 11.91], [4.86, 3.84, 13.92], [4.86, 1.57, 14.04], [6.81, 0.85, 15.09], [6.81, 4.52, 15.62], [4.86, 1.66, 17.4], [4.86, 5.32, 17.93], [6.81, 4.61, 18.98], [6.81, 2.34, 19.1], [6.81, 5.42, 21.12], [6.81, 1.52, 21.23], [4.86, 2.24, 22.28], [4.86, 4.75, 22.81], [6.81, 1.43, 24.59], [6.81, 3.94, 25.13], [4.86, 4.66, 26.18], [4.86, 0.75, 26.29], [4.86, 3.84, 28.31], [4.86, 1.57, 28.42], [6.81, 0.87, 29.51], [6.82, 4.51, 30.12], [4.91, 1.67, 31.83], [5.0, 5.5, 32.51], [6.15, 6.35, 34.22], [6.81, 2.34, 33.46], [6.81, 11.51, 6.58], [6.81, 7.44, 7.27], [4.87, 8.42, 7.75], [4.86, 10.94, 8.28], [6.81, 7.65, 10.25], [6.81, 10.16, 10.73], [4.86, 10.84, 11.79], [4.86, 6.93, 11.91], [4.86, 10.02, 13.92], [4.86, 7.75, 14.04], [6.81, 7.03, 15.09], [6.81, 10.7, 15.62], [4.86, 7.84, 17.4], [4.86, 11.5, 17.93], [6.81, 10.79, 18.98], [6.81, 8.51, 19.1], [6.81, 11.6, 21.12], [6.81, 7.7, 21.23], [4.86, 8.41, 22.28], [4.86, 10.93, 22.81], [6.81, 7.61, 24.59], [6.81, 10.12, 25.13], [4.86, 10.84, 26.18], [4.86, 6.93, 26.29], [4.86, 10.02, 28.31], [4.86, 7.75, 28.42], [6.8, 6.99, 29.43], [6.81, 10.73, 30.1], [4.74, 7.89, 31.54], [4.98, 11.51, 32.56], [6.38, 10.62, 34.08], [6.74, 8.53, 33.19], [6.46, 4.41, 53.9], [0.27, 6.48, 53.19], [2.27, 4.43, 53.57], [1.19, 6.48, 50.59], [3.12, 4.41, 50.85], [5.04, 2.36, 50.76], [3.44, 4.45, 47.9], [5.33, 6.46, 47.83], [7.23, 4.37, 47.77], [5.53, 6.51, 44.96], [7.42, 4.4, 44.9], [1.54, 2.31, 44.83], [7.62, 4.45, 42.02], [1.73, 6.46, 41.96], [3.63, 4.37, 41.89], [2.2, 6.52, 39.04], [3.98, 4.54, 39.1], [5.86, 2.34, 39.35], [4.8, 4.1, 36.16], [6.54, 6.4, 36.02], [0.75, 4.31, 35.78], [6.46, 0.29, 53.9], [0.27, 2.36, 53.19], [2.27, 0.31, 53.57], [1.19, 2.36, 50.59], [3.12, 0.3, 50.85], [5.04, 10.6, 50.76], [3.44, 0.33, 47.9], [5.33, 2.35, 47.83], [7.23, 0.25, 47.77], [5.53, 2.39, 44.96], [7.42, 0.29, 44.9], [1.54, 10.55, 44.83], [7.62, 0.33, 42.02], [1.73, 2.35, 41.96], [3.63, 0.25, 41.89], [2.05, 2.35, 39.01], [3.97, 0.17, 39.06], [6.04, 10.71, 38.85], [4.85, 0.51, 36.02], [7.06, 2.35, 37.06], [0.82, 0.4, 35.81], [6.46, 8.53, 53.9], [0.27, 10.6, 53.19], [2.27, 8.54, 53.57], [1.19, 10.59, 50.59], [3.12, 8.53, 50.85], [5.04, 6.48, 50.76], [3.44, 8.57, 47.9], [5.33, 10.58, 47.83], [7.23, 8.49, 47.77], [5.53, 10.63, 44.96], [7.42, 8.52, 44.9], [1.54, 6.43, 44.83], [7.62, 8.57, 42.02], [1.73, 10.58, 41.96], [3.63, 8.49, 41.89], [2.19, 10.53, 39.04], [4.24, 8.55, 39.18], [6.03, 6.39, 38.89], [4.58, 8.59, 36.19], [6.65, 10.67, 35.93], [0.65, 8.5, 35.96]], "relaxed_positions_A": [[2.92, 5.33, 6.58], [2.92, 1.26, 7.27], [0.98, 2.24, 7.75], [0.97, 4.76, 8.28], [2.92, 1.47, 10.25], [2.92, 3.98, 10.73], [0.97, 4.66, 11.79], [0.97, 0.75, 11.91], [0.97, 3.84, 13.92], [0.97, 1.57, 14.04], [2.92, 0.85, 15.09], [2.92, 4.52, 15.62], [0.97, 1.66, 17.4], [0.97, 5.32, 17.93], [2.92, 4.61, 18.98], [2.92, 2.34, 19.1], [2.92, 5.42, 21.12], [2.92, 1.52, 21.23], [0.97, 2.24, 22.28], [0.97, 4.75, 22.81], [2.92, 1.43, 24.59], [2.92, 3.94, 25.13], [0.97, 4.66, 26.18], [0.97, 0.75, 26.29], [0.97, 3.84, 28.31], [0.97, 1.57, 28.42], [2.92, 0.88, 29.46], [2.91, 4.45, 29.92], [0.95, 1.68, 31.84], [0.96, 5.35, 32.31], [3.01, 4.53, 32.77], [2.92, 2.41, 33.57], [2.92, 11.51, 6.58], [2.92, 7.44, 7.27], [0.98, 8.42, 7.75], [0.97, 10.94, 8.28], [2.92, 7.65, 10.25], [2.92, 10.16, 10.73], [0.97, 10.84, 11.79], [0.97, 6.93, 11.91], [0.97, 10.02, 13.92], [0.97, 7.75, 14.04], [2.92, 7.03, 15.09], [2.92, 10.7, 15.62], [0.97, 7.84, 17.4], [0.97, 11.5, 17.93], [2.92, 10.79, 18.98], [2.92, 8.51, 19.1], [2.92, 11.6, 21.12], [2.92, 7.7, 21.23], [0.97, 8.41, 22.28], [0.97, 10.93, 22.81], [2.92, 7.61, 24.59], [2.92, 10.12, 25.13], [0.97, 10.84, 26.18], [0.97, 6.93, 26.29], [0.97, 10.02, 28.31], [0.97, 7.75, 28.42], [2.92, 6.97, 29.39], [2.91, 10.73, 29.92], [0.92, 7.83, 31.61], [0.89, 11.54, 32.46], [2.92, 10.69, 32.78], [2.82, 8.51, 33.38], [6.81, 5.33, 6.58], [6.81, 1.26, 7.27], [4.87, 2.24, 7.75], [4.86, 4.76, 8.28], [6.81, 1.47, 10.25], [6.81, 3.98, 10.73], [4.86, 4.66, 11.79], [4.86, 0.75, 11.91], [4.86, 3.84, 13.92], [4.86, 1.57, 14.04], [6.81, 0.85, 15.09], [6.81, 4.52, 15.62], [4.86, 1.66, 17.4], [4.86, 5.32, 17.93], [6.81, 4.61, 18.98], [6.81, 2.34, 19.1], [6.81, 5.42, 21.12], [6.81, 1.52, 21.23], [4.86, 2.24, 22.28], [4.86, 4.75, 22.81], [6.81, 1.43, 24.59], [6.81, 3.94, 25.13], [4.86, 4.66, 26.18], [4.86, 0.75, 26.29], [4.86, 3.84, 28.31], [4.86, 1.57, 28.42], [6.81, 0.88, 29.53], [6.81, 4.52, 30.13], [4.89, 1.66, 31.87], [5.02, 5.49, 32.5], [6.07, 6.29, 34.26], [6.8, 2.29, 33.49], [6.81, 11.51, 6.58], [6.81, 7.44, 7.27], [4.87, 8.42, 7.75], [4.86, 10.94, 8.28], [6.81, 7.65, 10.25], [6.81, 10.16, 10.73], [4.86, 10.84, 11.79], [4.86, 6.93, 11.91], [4.86, 10.02, 13.92], [4.86, 7.75, 14.04], [6.81, 7.03, 15.09], [6.81, 10.7, 15.62], [4.86, 7.84, 17.4], [4.86, 11.5, 17.93], [6.81, 10.79, 18.98], [6.81, 8.51, 19.1], [6.81, 11.6, 21.12], [6.81, 7.7, 21.23], [4.86, 8.41, 22.28], [4.86, 10.93, 22.81], [6.81, 7.61, 24.59], [6.81, 10.12, 25.13], [4.86, 10.84, 26.18], [4.86, 6.93, 26.29], [4.86, 10.02, 28.31], [4.86, 7.75, 28.42], [6.8, 7.01, 29.44], [6.81, 10.73, 30.11], [4.71, 7.89, 31.59], [4.99, 11.48, 32.55], [6.41, 10.58, 34.07], [6.72, 8.51, 33.21], [6.66, 4.41, 53.96], [0.46, 6.48, 53.24], [2.47, 4.43, 53.63], [1.38, 6.48, 50.65], [3.31, 4.42, 50.9], [5.23, 2.37, 50.82], [3.63, 4.46, 47.95], [5.53, 6.47, 47.89], [7.42, 4.38, 47.82], [5.72, 6.52, 45.01], [7.62, 4.41, 44.95], [1.73, 2.32, 44.88], [7.81, 4.46, 42.07], [1.92, 6.47, 42.01], [3.82, 4.38, 41.95], [2.23, 6.5, 39.14], [4.04, 4.5, 39.07], [5.9, 2.33, 39.41], [4.75, 4.08, 36.29], [6.48, 6.41, 36.03], [0.69, 4.3, 35.84], [6.66, 0.29, 53.96], [0.46, 2.36, 53.24], [2.47, 0.31, 53.63], [1.38, 2.36, 50.65], [3.31, 0.3, 50.9], [5.23, 10.6, 50.82], [3.63, 0.34, 47.95], [5.53, 2.35, 47.89], [7.42, 0.26, 47.82], [5.72, 2.4, 45.01], [7.62, 0.29, 44.95], [1.73, 10.56, 44.88], [7.81, 0.34, 42.07], [1.92, 2.35, 42.01], [3.82, 0.26, 41.95], [2.1, 2.34, 39.1], [4.04, 0.18, 38.99], [6.06, 10.71, 38.95], [4.84, 0.49, 36.12], [7.05, 2.34, 37.04], [0.81, 0.4, 35.91], [6.66, 8.53, 53.96], [0.46, 10.6, 53.24], [2.47, 8.55, 53.63], [1.38, 10.6, 50.65], [3.31, 8.54, 50.9], [5.23, 6.49, 50.82], [3.63, 8.58, 47.95], [5.53, 10.59, 47.89], [7.42, 8.5, 47.82], [5.72, 10.64, 45.01], [7.62, 8.53, 44.95], [1.73, 6.44, 44.88], [7.81, 8.58, 42.07], [1.92, 10.59, 42.01], [3.82, 8.5, 41.95], [2.22, 10.55, 39.14], [4.28, 8.55, 39.14], [6.04, 6.39, 38.97], [4.53, 8.62, 36.28], [6.66, 10.66, 35.9], [0.59, 8.47, 36.06]], "largest_force_eV_per_A": 0.017}, "notes_on_the_results": {"warnings": ["The joined cell has rearranged, moving an atom of Cu in BiCuS₂ by 2.0 Å and an atom of O in Cs₂O by 1.3 Å, and another search could end elsewhere.", "The crystals have begun to react or mix, and the values include that. These atoms have lost at least half of their shortest bonds to their own crystal, and are bonded to the other: 1 S of BiCuS₂ (from Cu to Cs).", "The comparison with measurements had no search of the whole zone, and took every spin–orbit shift from r²SCAN, so it doesn't test how the edges of BiCuS₂ are found here."]}, "run_times": ["structure search with the learned potential PET-MAD and D3 (191 atoms): 401 s on 16 vCPUs (AMD EPYC).", "r²SCAN+rVV10 potentials and edges of a bulk crystal in our DFT code, 2 runs (3 to 16 atoms): 3 to 9 s each on 16 vCPUs (AMD EPYC).", "HSE06 band edges of a bulk crystal in our DFT code (16 atoms): 8 s on 60 vCPUs (AMD EPYC).", "HSE06 band edges of a bulk crystal in our DFT code (3 atoms): 13 s on 16 vCPUs (Intel Xeon).", "r²SCAN+rVV10 relaxation of a slab in our DFT code, 3 runs (63 to 191 atoms): 84 to 2,257 s each on 16 vCPUs (Intel Xeon).", "r²SCAN+rVV10 single point of a slab in our DFT code, 3 runs (63 to 191 atoms): 66 to 1,032 s each on 16 vCPUs (Intel Xeon).", "HSE06 band edges of BiCuS₂, at listed points and over the zone, in our DFT code (16 atoms): 25 s on 16 vCPUs (AMD EPYC).", "HSE06 band edges of BiCuS₂ over the zone, without and with spin–orbit coupling, each started from r²SCAN, in our DFT code (16 atoms): 782 s on 16 vCPUs (Intel Xeon).", "HSE06 band edges of Cs₂O, at listed points and over the zone, in our DFT code (3 atoms): 12 s on 16 vCPUs (AMD EPYC)."]}